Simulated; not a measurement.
{"material": "Cmcm CaTi₂O₄(001) on I-42m Cu₂CdSiTe₄(110)", "family": "metals on semiconductors and insulators", "design": {"substrate": "Cu2CdSiTe4", "film": "CaTi2O4", "fit": 1}, "method": "One abrupt interface between two stoichiometric slabs in vacuum, at 0 K, with the film strained to the substrate. Indices are on the axes of each space group's standard setting. Each crystal was relaxed beforehand in r²SCAN+rVV10 in VASP. The learned potential PET-MAD ranked its faces and endings, and with D3 chose the arrangement, and but for magnetic metals and some other magnets set the film's thinning and inner displacements and each slab's far face, which DFT holds as they are. r²SCAN+rVV10 in our DFT code (PAW, 480 eV, dipole correction) relaxed up to 6 Å on each side of the interface, and the same atoms of each slab alone, for up to three pairs of endings. The values are those of the pair with the highest work of separation less the cost of its two cuts, which is the potential's less what the bare slabs gain in DFT. Band edges are those of the unstrained bulk crystals in HSE06, plus any spin–orbit shift from r²SCAN in VASP, lined up by the atoms' potentials in each slab's middle, and followed to the interface along any field there.", "check_against_measurements": {"summary": "The barriers were compared with published measurements on 249 pairs, whatever face was measured and with a pair's two barriers related by its measured gap, and were 0.45 eV off for electrons and 0.53 for holes (root mean square), with the largest misses on wide gaps. Their differences between two substrates under one metal beat predicting none, though for electrons only narrowly without the gaps of over 5 eV, but those between two metals on one substrate didn't: they were 0.44 eV off against 0.38, though 70% of those measured at 0.2 eV or more had the right sign. The works were compared with those of 62 pairs, mostly from liquid drops on ceramics or glass and then raised by 28% (the median by which the solid metals' calculated surface energies exceed their liquids' measured surface tensions), and were 0.76 J/m² too high on average, most of all on nitrides, SiC and diamond, and their differences were worse than predicting none (1.04 against 0.54 J/m²). The dipole is unchecked. Where two metals' barriers were calculated to differ by 0.65 eV or more, the measured difference was typically a third of that, so a ranking of metals is the calculation's, and may not hold in real contacts. The 25 electron barriers that were calculated at 0.6 eV or less, with 1.5 eV or more for holes, were 0.5 eV too low on average. About a fifth of the library was added after this comparison: most of its magnets, ordered alloys and semimetals, every crystal of over 24 atoms, and those with Pr, Nd or a noble gas. Eleven electron barriers with those metals, seven of them Cr's, were then 0.77 eV off, or 0.43 without Cr on BN, which was 2.2 eV too low. Three more were stopped unfinished.", "properties": {"electron barrier": {"bar": "missed, with an error in a change of substrate of 0.63 eV, against a bar of 0.40 and 1.31 for predicting no change", "least_change_taken_as_resolved": "0.65 eV"}, "hole barrier": {"bar": "missed, with an error in a change of substrate of 0.80 eV, against a bar of 0.40 and 1.71 for predicting no change", "least_change_taken_as_resolved": "0.8 eV"}}, "failed": {"a barrier's change between two metals on one substrate": "an error of 0.44 eV, against a bar of 0.40 and 0.38 for predicting no change", "work of separation": "an error in a change of 1.04 J/m², against a bar of 0.45 and 0.54 for predicting no change"}}, "known_limit": "Against measurements of liquid metals on crystals with a gap, this method's works of separation did worse than predicting no change. They are those of ideal, clean faces, and can be many times the measured ones, above all on diamond, SiC and nitrides. Our DFT code often warns that a k-mesh, which is shifted off Γ, lacks the crystal's symmetry. For 107 bulk crystals with that warning, the HSE06 gaps were within 0.1 eV of VASP's. Its effect on the slabs is untested.", "warnings": ["Nothing tests how far the two crystals would react in time, or whether this interface could be grown. Other faces, endings or oxygen contents can give very different values."], "caution": "Some of these results are doubtful; see the notes after them.", "substrate": {"formula": "Cu2CdSiTe4", "space_group": "I-42m", "lattice_lengths_A": [6.119, 6.119, 11.788], "face": "(110)", "cells_in_the_ending": 1, "outer_planes_before_relaxing": "CuTe, CdSiTe₂ at 2.2 Å (the cut goes through a plane of Cu₂Te₂, and leaves it partly filled, with CuTe)", "on_the_relaxed_bare_face": "each element's outermost atom lies at a depth of 0.0 Å for Te, 1.1 Å for Cu, 2.0 Å for Si and 2.7 Å for Cd", "hse06_gap_eV": 1.14, "r2scan_rvv10_gap_without_spin_orbit_coupling_eV": 0.75, "spin_orbit_coupling_included": true, "bare_ionisation_energy_eV": 5.5, "bare_electron_affinity_eV": 4.36}, "film": {"formula": "CaTi2O4", "space_group": "Cmcm", "lattice_lengths_A": [3.07, 9.7, 10.027], "face": "(001)", "cells_in_the_ending": 1, "outer_planes_before_relaxing": "CaO, O at 1.4 Å, Ti at 1.9 Å, O at 2.5 Å", "on_the_relaxed_bare_face": "each element's outermost atom lies at a depth of 0.0 Å for Ca, 0.1 Å for O and 1.8 Å for Ti", "note": "The lattice lengths are the unstrained crystal's, and the bare levels the strained film's.", "bare_work_function_eV": 2.97}, "fit": "7 cells of CaTi₂O₄(001) on 2 of Cu₂CdSiTe₄(110), with [5-10] along [1-10], in 102.0 Å² and 243 atoms; the film is strained by +2.7% and −4.7% in the plane and +1.1% along its normal", "values": {"electron_barrier_eV": 0.04, "hole_barrier_eV": 1.1, "work_of_separation_J_per_m2": 1.22, "shortest_distance_across_A": 1.85, "interface_dipole_eV": -1.44}, "standard_errors": {"electron_barrier_eV": 0.2, "hole_barrier_eV": 0.2, "interface_dipole_eV": 0.2}, "definitions": {"electron_barrier_eV": "The substrate's conduction edge less the Fermi level.", "hole_barrier_eV": "The Fermi level less the substrate's valence edge.", "work_of_separation_J_per_m2": "The energy to part the interface into two relaxed slabs, with the film still strained.", "shortest_distance_across_A": "The shortest distance between an atom of the substrate and one of the film.", "interface_dipole_eV": "How far joining raises the film's levels against the substrate's, from where a common vacuum level puts them.", "standard_errors": "Rough allowances for tied endings, a field in a slab, charge in r²SCAN's bands or a semimetal's gap on the k-mesh. They aren't statistical, and leave out the method's own error."}, "search": ["the learned potential PET-MAD, with D3's dispersion, relaxed 64 placings of 2 pairs of endings, and has a work of separation of 1.20 J/m² for this one", "Cu₂CdSiTe₄ ends, before relaxing and in one cell of its face, in CuTe, CdSiTe₂ at 2.2 Å (the cut goes through a plane of Cu₂Te₂, and leaves it partly filled, with CuTe)", "CaTi₂O₄ ends, before relaxing and in one cell of its face, in CaO, O at 1.4 Å, Ti at 1.9 Å, O at 2.5 Å"], "other_endings": ["in the same DFT with CaTi₂O₄ ending in O, Ti at 0.4 Å, O at 1.1 Å, Ti at 1.7 Å, which ranks 0.61 J/m² behind: electron barrier 0.30 eV, hole barrier 0.84 eV, dipole −1.79 eV and work of separation 0.60 J/m², with a bare work function of 2.86 eV for CaTi₂O₄ and O–Cu nearest across (its joined cell's furthest atom, of Cu, moved 2.31 Å; less sure, for a rearranged joined cell, a rearranged bare slab and an unsettled relaxation)"], "bonding": "shortest distance across 1.85 Å (O–Cu, the film's atom first); contacts within 1.17 times their covalent radii and 0.7 Å of both atoms' shortest: O–Cu 1.0 per nm² at 1.85 Å, Ca–Te 6.9 per nm² at 2.88–3.50 Å, Ca–Cu 2.0 per nm² at 3.07–3.27 Å, Ca–Cd 2.0 per nm² at 3.53–3.72 Å", "structure": {"cell_A": [[5.121, 6.976, 0.0], [-9.502, 6.976, 0.0], [0.0, 0.0, 56.0]], "symbols": "Cu Te Cd Si Te Te Te Cu Cu Te Cd Si Te Te Te Cu Cu Te Cd Si Te Te Te Cu Cu Te Cd Si Te Te Te Cu Cu Te Cd Si Te Te Te Cu Cu Te Cd Si Te Te Te Cu Cu Te Cd Si Te Te Te Cu Cu Te Cd Si Te Te Te Cu Cu Te Cd Si Te Te Te Cu Cu Te Cd Si Te Te Te Cu Cu Te Cd Si Te Te Te Cu Cu Te Cd Si Te Te Te Cu O Ti O Ti O Ca O O Ti O Ti O Ca O O Ti O Ti O Ca O O Ti O Ti O Ca O O Ti O Ti O Ca O O Ti O Ti O Ca O O Ti O Ti O Ca O O Ti O Ti O Ca O O Ti O Ti O Ca O O Ti O Ti O Ca O O Ti O Ti O Ca O O Ti O Ti O Ca O O Ti O Ti O Ca O O Ti O Ti O Ca O O Ti O Ti O Ca O O Ti O Ti O Ca O O Ti O Ti O Ca O O Ti O Ti O Ca O O Ti O Ti O Ca O O Ti O Ti O Ca O O Ti O Ti O Ca O", "substrate_atoms": 96, "positions_from_the_learned_potential_A": [[-5.2, 7.5, 8.22], [-2.98, 7.97, 7.41], [-6.4, 10.38, 10.22], [-2.2, 6.98, 9.52], [-7.03, 7.69, 9.8], [-4.03, 11.44, 9.35], [-3.38, 7.93, 11.6], [-3.44, 10.53, 11.68], [-5.72, 6.96, 11.89], [1.24, 4.43, 12.03], [-2.19, 6.98, 13.98], [2.56, 3.49, 13.98], [-4.48, 11.12, 13.98], [-6.83, 7.92, 13.98], [1.28, 4.43, 15.97], [-5.85, 6.98, 16.15], [-3.29, 10.46, 16.15], [-3.47, 7.92, 16.32], [2.56, 3.49, 18.31], [-2.19, 6.98, 18.31], [-7.04, 7.64, 18.31], [-4.27, 11.41, 18.31], [-3.47, 7.92, 20.3], [-3.29, 10.46, 20.47], [-5.85, 6.98, 20.47], [1.28, 4.43, 20.65], [-2.19, 6.98, 22.64], [2.56, 3.49, 22.64], [-4.48, 11.12, 22.64], [-6.83, 7.92, 22.64], [1.28, 4.43, 24.62], [-5.85, 6.98, 24.8], [-3.29, 10.46, 24.8], [-3.47, 7.92, 24.98], [2.56, 3.49, 26.96], [-2.19, 6.98, 26.96], [-7.04, 7.64, 26.96], [-4.27, 11.41, 26.96], [-3.44, 7.85, 29.0], [-3.27, 10.41, 29.12], [-5.84, 6.9, 29.11], [1.29, 4.51, 29.2], [-0.19, 0.32, 31.52], [-6.94, 10.34, 31.04], [-4.49, 10.98, 31.52], [-6.76, 7.87, 31.3], [1.2, 4.01, 32.99], [-0.84, 2.52, 32.51], [2.11, 7.5, 8.22], [-0.79, 0.99, 7.41], [-4.21, 3.41, 10.22], [5.11, 6.98, 9.52], [0.28, 7.69, 9.8], [-1.84, 4.47, 9.35], [-1.19, 0.95, 11.6], [-1.25, 3.55, 11.68], [1.59, 6.96, 11.89], [-0.95, 11.4, 12.03], [5.12, 6.98, 13.98], [0.37, 10.46, 13.98], [-2.29, 4.15, 13.98], [0.48, 7.92, 13.98], [-0.91, 11.41, 15.97], [1.47, 6.98, 16.15], [-1.1, 3.49, 16.15], [-1.28, 0.94, 16.32], [-4.75, 3.49, 18.31], [5.12, 6.98, 18.31], [0.27, 7.64, 18.31], [-2.08, 4.43, 18.31], [3.84, 7.92, 20.3], [-1.1, 3.49, 20.47], [1.47, 6.98, 20.47], [-6.03, 4.43, 20.65], [5.12, 6.98, 22.64], [0.37, 10.46, 22.64], [-2.29, 4.15, 22.64], [0.48, 7.92, 22.64], [-6.03, 4.43, 24.62], [1.47, 6.98, 24.8], [-1.1, 3.49, 24.8], [3.84, 7.92, 24.98], [-4.75, 3.49, 26.96], [-0.0, 0.0, 26.96], [0.27, 7.64, 26.96], [-2.08, 4.43, 26.96], [-1.3, 0.99, 28.98], [-1.14, 3.62, 29.27], [1.35, 7.1, 29.3], [-0.91, 11.32, 29.21], [-1.25, 6.5, 30.14], [0.27, 10.48, 31.29], [-2.4, 4.26, 31.56], [0.62, 7.96, 31.75], [-6.23, 4.97, 32.75], [-4.64, 12.51, 33.42], [-0.4, 7.62, 48.59], [1.41, 7.05, 48.01], [3.34, 6.36, 47.52], [-0.92, 8.69, 46.94], [1.05, 7.87, 46.38], [0.1, 6.33, 44.99], [-1.15, 9.19, 45.03], [1.05, 7.85, 43.59], [-0.91, 8.64, 43.17], [3.37, 6.28, 42.51], [1.49, 6.89, 41.84], [-0.47, 7.69, 41.43], [0.5, 9.18, 39.97], [1.73, 6.35, 39.97], [-0.45, 7.64, 38.58], [1.52, 6.88, 38.13], [3.43, 6.19, 37.63], [-0.96, 8.57, 36.87], [1.04, 7.85, 36.44], [0.09, 6.48, 34.88], [-1.15, 9.03, 35.14], [-3.74, 11.61, 48.59], [-1.93, 11.04, 48.01], [0.0, 10.34, 47.52], [-4.26, 12.67, 46.94], [-2.29, 11.86, 46.38], [-3.24, 10.32, 44.99], [-4.49, 13.18, 45.03], [-2.29, 11.83, 43.59], [-4.25, 12.63, 43.17], [0.03, 10.26, 42.51], [-1.85, 10.88, 41.84], [-3.81, 11.68, 41.43], [-7.97, 6.19, 39.97], [-1.61, 10.33, 39.97], [-3.8, 11.64, 38.51], [-1.88, 10.88, 38.14], [0.05, 10.22, 37.53], [-4.27, 12.6, 36.75], [-2.29, 11.77, 36.33], [-3.04, 10.22, 34.77], [-4.63, 13.32, 35.08], [-3.22, 6.63, 48.59], [-1.41, 6.06, 48.01], [0.52, 5.36, 47.52], [-3.74, 7.69, 46.94], [-1.77, 6.88, 46.38], [-2.72, 5.34, 44.99], [-3.97, 8.19, 45.03], [-1.77, 6.85, 43.59], [-3.73, 7.65, 43.17], [0.55, 5.28, 42.51], [-1.33, 5.9, 41.84], [-3.29, 6.69, 41.43], [-2.33, 8.18, 39.97], [-1.09, 5.35, 39.97], [-3.28, 6.67, 38.55], [-1.34, 5.88, 38.14], [0.6, 5.23, 37.59], [-3.72, 7.62, 36.72], [-1.81, 6.76, 36.36], [-2.75, 5.27, 34.71], [-3.97, 8.25, 35.04], [-6.56, 10.61, 48.59], [-4.75, 10.04, 48.01], [-2.82, 9.35, 47.52], [2.42, 4.7, 46.94], [-5.11, 10.86, 46.38], [-6.06, 9.32, 44.99], [2.19, 5.2, 45.03], [-5.11, 10.84, 43.59], [2.43, 4.66, 43.17], [-2.79, 9.27, 42.51], [-4.67, 9.88, 41.84], [-6.63, 10.68, 41.43], [-5.67, 12.17, 39.97], [-4.43, 9.34, 39.97], [-6.59, 10.65, 38.53], [-4.71, 9.88, 38.09], [-2.81, 9.21, 37.55], [2.5, 4.67, 36.69], [-5.13, 10.78, 36.25], [-5.89, 9.2, 34.4], [2.15, 5.67, 35.27], [2.42, 8.62, 48.59], [-0.89, 1.07, 48.01], [-8.46, 7.35, 47.52], [-3.22, 2.71, 46.94], [-1.25, 1.9, 46.38], [2.92, 7.33, 44.99], [-3.45, 3.21, 45.03], [-1.25, 1.87, 43.59], [-3.21, 2.67, 43.17], [-8.43, 7.27, 42.51], [-0.81, 0.91, 41.84], [2.35, 8.69, 41.43], [-1.81, 3.2, 39.97], [4.55, 7.34, 39.97], [2.4, 8.64, 38.57], [-0.78, 0.91, 38.12], [-8.41, 7.23, 37.52], [-3.11, 2.63, 36.84], [-1.21, 1.83, 36.35], [2.88, 7.69, 34.59], [-3.34, 3.17, 35.12], [-6.04, 5.63, 48.59], [-4.23, 5.06, 48.01], [-2.3, 4.36, 47.52], [-6.56, 6.69, 46.94], [-4.59, 5.88, 46.38], [-5.54, 4.34, 44.99], [-6.79, 7.2, 45.03], [-4.59, 5.86, 43.59], [-6.55, 6.65, 43.17], [-2.27, 4.28, 42.51], [-4.15, 4.9, 41.84], [-6.11, 5.7, 41.43], [-5.15, 7.18, 39.97], [-3.91, 4.35, 39.97], [-6.09, 5.66, 38.53], [-4.14, 4.92, 38.15], [-2.23, 4.22, 37.63], [-6.55, 6.64, 36.72], [-4.55, 5.81, 36.35], [-5.37, 4.02, 35.28], [-6.84, 7.39, 35.13], [0.12, 2.64, 48.59], [-7.57, 9.05, 48.01], [-5.64, 8.35, 47.52], [-0.4, 3.7, 46.94], [1.57, 2.89, 46.38], [0.62, 1.35, 44.99], [-0.63, 4.21, 45.03], [1.57, 2.87, 43.59], [-0.39, 3.66, 43.17], [-5.61, 8.27, 42.51], [-7.49, 8.89, 41.84], [0.05, 2.71, 41.43], [1.02, 4.2, 39.97], [-7.25, 8.34, 39.97], [0.07, 2.67, 38.55], [-7.48, 8.91, 38.1], [-5.58, 8.2, 37.56], [-0.39, 3.68, 36.78], [1.56, 2.9, 36.36], [0.69, 1.38, 34.84], [-0.74, 4.47, 35.21]], "relaxed_positions_A": [[-5.2, 7.5, 8.22], [-2.98, 7.97, 7.41], [-6.4, 10.38, 10.22], [-2.2, 6.98, 9.52], [-7.03, 7.69, 9.8], [-4.03, 11.44, 9.35], [-3.38, 7.93, 11.6], [-3.44, 10.53, 11.68], [-5.72, 6.96, 11.89], [1.24, 4.43, 12.03], [-2.19, 6.98, 13.98], [2.56, 3.49, 13.98], [-4.48, 11.12, 13.98], [-6.83, 7.92, 13.98], [1.28, 4.43, 15.97], [-5.85, 6.98, 16.15], [-3.29, 10.46, 16.15], [-3.47, 7.92, 16.32], [2.56, 3.49, 18.31], [-2.19, 6.98, 18.31], [-7.04, 7.64, 18.31], [-4.27, 11.41, 18.31], [-3.47, 7.92, 20.3], [-3.29, 10.46, 20.47], [-5.85, 6.98, 20.47], [1.28, 4.43, 20.65], [-2.19, 6.98, 22.64], [2.56, 3.49, 22.64], [-4.48, 11.12, 22.64], [-6.83, 7.92, 22.64], [1.28, 4.43, 24.62], [-5.85, 6.98, 24.8], [-3.29, 10.46, 24.8], [-3.47, 7.92, 24.98], [2.56, 3.49, 26.96], [-2.19, 6.98, 26.96], [-7.04, 7.64, 26.96], [-4.27, 11.41, 26.96], [-3.47, 7.86, 28.99], [-3.27, 10.42, 29.13], [-5.86, 6.88, 29.11], [1.27, 4.53, 29.17], [-0.23, 0.34, 31.58], [-6.95, 10.34, 31.01], [-4.51, 11.06, 31.45], [-6.8, 7.87, 31.26], [1.26, 4.04, 33.0], [-0.8, 2.62, 32.46], [2.11, 7.5, 8.22], [-0.79, 0.99, 7.41], [-4.21, 3.41, 10.22], [5.11, 6.98, 9.52], [0.28, 7.69, 9.8], [-1.84, 4.47, 9.35], [-1.19, 0.95, 11.6], [-1.25, 3.55, 11.68], [1.59, 6.96, 11.89], [-0.95, 11.4, 12.03], [5.12, 6.98, 13.98], [0.37, 10.46, 13.98], [-2.29, 4.15, 13.98], [0.48, 7.92, 13.98], [-0.91, 11.41, 15.97], [1.47, 6.98, 16.15], [-1.1, 3.49, 16.15], [-1.28, 0.94, 16.32], [-4.75, 3.49, 18.31], [5.12, 6.98, 18.31], [0.27, 7.64, 18.31], [-2.08, 4.43, 18.31], [3.84, 7.92, 20.3], [-1.1, 3.49, 20.47], [1.47, 6.98, 20.47], [-6.03, 4.43, 20.65], [5.12, 6.98, 22.64], [0.37, 10.46, 22.64], [-2.29, 4.15, 22.64], [0.48, 7.92, 22.64], [-6.03, 4.43, 24.62], [1.47, 6.98, 24.8], [-1.1, 3.49, 24.8], [3.84, 7.92, 24.98], [-4.75, 3.49, 26.96], [0.0, 0.0, 26.96], [0.27, 7.64, 26.96], [-2.08, 4.43, 26.96], [-1.29, 0.99, 28.99], [-1.15, 3.63, 29.28], [1.37, 7.11, 29.31], [-0.91, 11.31, 29.21], [-1.25, 6.48, 30.09], [0.23, 10.46, 31.32], [-2.44, 4.27, 31.53], [0.57, 7.94, 31.76], [-6.22, 4.99, 32.77], [-4.68, 12.48, 33.45], [-0.38, 7.58, 48.64], [1.44, 7.01, 48.06], [3.37, 6.31, 47.57], [-0.89, 8.64, 46.99], [1.07, 7.83, 46.43], [0.12, 6.29, 45.03], [-1.13, 9.15, 45.07], [1.08, 7.81, 43.63], [-0.88, 8.6, 43.22], [3.4, 6.23, 42.55], [1.52, 6.85, 41.89], [-0.44, 7.65, 41.47], [0.52, 9.14, 40.02], [1.76, 6.31, 40.02], [-0.43, 7.6, 38.61], [1.58, 6.85, 38.17], [3.47, 6.17, 37.68], [-0.95, 8.56, 36.91], [1.08, 7.83, 36.47], [0.07, 6.52, 34.92], [-1.13, 9.01, 35.16], [-3.72, 11.57, 48.64], [-1.9, 11.0, 48.06], [0.03, 10.3, 47.57], [-4.23, 12.63, 46.99], [-2.27, 11.82, 46.43], [-3.22, 10.28, 45.03], [-4.47, 13.13, 45.07], [-2.26, 11.79, 43.63], [-4.22, 12.59, 43.22], [0.06, 10.22, 42.55], [-1.82, 10.84, 41.89], [-3.78, 11.64, 41.47], [-7.94, 6.15, 40.02], [-1.58, 10.29, 40.02], [-3.78, 11.61, 38.55], [-1.83, 10.84, 38.17], [0.09, 10.17, 37.58], [-4.23, 12.56, 36.79], [-2.28, 11.75, 36.34], [-3.0, 10.19, 34.73], [-4.63, 13.3, 35.11], [-3.2, 6.59, 48.64], [-1.38, 6.02, 48.06], [0.55, 5.32, 47.57], [-3.71, 7.65, 46.99], [-1.75, 6.84, 46.43], [-2.7, 5.3, 45.03], [-3.95, 8.15, 45.07], [-1.74, 6.81, 43.63], [-3.7, 7.61, 43.22], [0.58, 5.24, 42.55], [-1.3, 5.86, 41.89], [-3.26, 6.65, 41.47], [-2.3, 8.14, 40.02], [-1.06, 5.31, 40.02], [-3.24, 6.64, 38.59], [-1.31, 5.85, 38.19], [0.6, 5.2, 37.64], [-3.7, 7.6, 36.76], [-1.81, 6.74, 36.4], [-2.74, 5.26, 34.76], [-3.99, 8.27, 35.11], [-6.54, 10.57, 48.64], [-4.72, 10.0, 48.06], [-2.8, 9.3, 47.57], [2.45, 4.66, 46.99], [-5.09, 10.82, 46.43], [-6.04, 9.28, 45.03], [2.21, 5.16, 45.07], [-5.08, 10.8, 43.63], [2.46, 4.62, 43.22], [-2.76, 9.22, 42.55], [-4.65, 9.84, 41.89], [-6.6, 10.64, 41.47], [-5.64, 12.13, 40.02], [-4.4, 9.3, 40.02], [-6.58, 10.62, 38.56], [-4.67, 9.86, 38.16], [-2.78, 9.16, 37.63], [2.46, 4.68, 36.76], [-5.09, 10.78, 36.32], [-5.95, 9.31, 34.72], [2.14, 5.66, 35.31], [2.44, 8.58, 48.64], [-0.86, 1.03, 48.06], [-8.44, 7.31, 47.57], [-3.19, 2.66, 46.99], [-1.23, 1.85, 46.43], [2.94, 7.29, 45.03], [-3.43, 3.17, 45.07], [-1.22, 1.83, 43.63], [-3.18, 2.62, 43.22], [-8.41, 7.23, 42.55], [-0.78, 0.87, 41.89], [2.38, 8.65, 41.47], [-1.78, 3.16, 40.02], [4.58, 7.3, 40.02], [2.44, 8.61, 38.61], [-0.75, 0.88, 38.17], [-8.38, 7.18, 37.57], [-3.13, 2.62, 36.89], [-1.17, 1.82, 36.37], [2.86, 7.7, 34.68], [-3.31, 3.16, 35.15], [-6.02, 5.59, 48.64], [-4.2, 5.02, 48.06], [-2.27, 4.32, 47.57], [-6.53, 6.65, 46.99], [-4.57, 5.84, 46.43], [-5.52, 4.3, 45.03], [-6.77, 7.15, 45.07], [-4.56, 5.81, 43.63], [-6.53, 6.61, 43.22], [-2.24, 4.24, 42.55], [-4.13, 4.86, 41.89], [-6.08, 5.66, 41.47], [-5.12, 7.14, 40.02], [-3.88, 4.31, 40.02], [-6.07, 5.63, 38.56], [-4.09, 4.88, 38.19], [-2.18, 4.16, 37.69], [-6.55, 6.62, 36.76], [-4.52, 5.8, 36.38], [-5.36, 4.02, 35.34], [-6.85, 7.37, 35.17], [0.14, 2.6, 48.64], [-7.54, 9.01, 48.06], [-5.62, 8.31, 47.57], [-0.37, 3.66, 46.99], [1.59, 2.85, 46.43], [0.64, 1.31, 45.03], [-0.61, 4.16, 45.07], [1.6, 2.82, 43.63], [-0.36, 3.62, 43.22], [-5.59, 8.23, 42.55], [-7.47, 8.85, 41.89], [0.08, 2.67, 41.47], [1.04, 4.15, 40.02], [-7.22, 8.3, 40.02], [0.12, 2.64, 38.57], [-7.44, 8.87, 38.15], [-5.55, 8.17, 37.59], [-0.34, 3.65, 36.79], [1.6, 2.87, 36.35], [0.69, 1.35, 34.84], [-0.71, 4.46, 35.23]], "largest_force_eV_per_A": 0.06}, "notes_on_the_results": {"warnings": ["Cu₂CdSiTe₄'s bare levels, and so the dipole, are those of its partly filled plane, and may be far from a real surface's. So may the line-up, where the crystals hardly bond.", "The Fermi level has reached r²SCAN's own conduction band, whose carriers hold it back, so the barriers are less sure. The edges are read just behind the relaxed atoms.", "The joined cell has rearranged, moving an atom of Cu in Cu₂CdSiTe₄ by 2.4 Å, and another search could end elsewhere.", "The crystals have begun to react or mix, and the values include that. These atoms have lost at least half of their shortest bonds to their own crystal, and are bonded to the other: 1 Te of Cu₂CdSiTe₄ (from Cu to Ca) and 1 Cu of Cu₂CdSiTe₄ (from Te to O).", "Alone, the slab of Cu₂CdSiTe₄ has rearranged, moving an atom of Cu by 2.6 Å. Its bare levels are that slab's, and the work is measured against it."]}, "run_times": ["structure search with the learned potential PET-MAD and D3 (243 atoms): 808 s on 16 vCPUs (AMD EPYC).", "r²SCAN+rVV10 potentials and edges of a bulk crystal in our DFT code (8 atoms): 8 s on 16 vCPUs (AMD EPYC).", "HSE06 band edges of a bulk crystal in our DFT code (8 atoms): 15 s on 16 vCPUs (AMD EPYC).", "r²SCAN+rVV10 relaxation of a slab in our DFT code, 2 runs (96 to 243 atoms): 146 to 3,515 s each on 16 vCPUs (Intel Xeon).", "r²SCAN+rVV10 single point of a slab in our DFT code (243 atoms): 832 s on 60 vCPUs (Intel Xeon).", "r²SCAN+rVV10 single point of a slab in our DFT code (96 atoms): 352 s on 16 vCPUs (Intel Xeon).", "r²SCAN+rVV10 relaxation of a slab in our DFT code, 5 runs (147 to 243 atoms): 538 to 17,245 s each on 16 vCPUs (Intel Xeon).", "r²SCAN+rVV10 single point of a slab in our DFT code, 2 runs (147 atoms): 937 to 1,333 s each on 16 vCPUs (Intel Xeon).", "r²SCAN+rVV10 single point of a slab in our DFT code (243 atoms): 3,222 s on 60 vCPUs (Intel Xeon)."]}